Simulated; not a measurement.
{"formula": "Sr4AlTaO8", "space_group": "Cmmm", "property": "elastic stiffness", "method": {"name": "r²SCAN, from the stresses under strains of about 1% with the atoms relaxed, at 0 K", "program": "dft", "known_error": "In our tests of r²SCAN on semiconductors and insulators without moments, the bulk modulus was typically 6% from the measured one (167 crystals), and the shear modulus 4%, mostly too high (57)."}, "notes": ["The constants are the independent ones, in Voigt's notation, with x along a and y in the plane of a and b.", "The first three moduli are a polycrystal's, as Hill's means of Reuss's and Voigt's bounds, and they give the sound speeds and the Debye temperature. The hydrostatic bulk modulus is a single crystal's, in the limit of zero pressure. The minimum conductivity is Cahill's estimate of what vibrations alone would carry in the same solid fully disordered, at high temperature, and isn't the crystal's.", "An elastically stable crystal can still have unstable vibrations.", "The values leave out spin–orbit coupling.", "The remaining notes are on the crystal's structure and ground state.", "In a wide-gap oxide of Ti, V, Nb, Ta, Mo or W, the gap in r²SCAN is typically 0 to 15% below the measured edge of absorption, by our tests."], "structure": {"cell": {"a": 5.476, "b": 12.657, "c": 5.464}, "sites": [["Sr", "4i", 0, 0.3502, 0], ["Sr", "4j", 0, 0.1448, 0.5], ["Al", "2a", 0, 0, 0], ["Ta", "2c", 0.5, 0, 0.5], ["O", "4i", 0, 0.1555, 0], ["O", "4j", 0, 0.3405, 0.5], ["O", "8o", 0.2461, 0, 0.2469]], "relaxed_in": "r²SCAN", "starting_structure": "a guess, made by putting other elements into another crystal's structure, and relaxing or resizing it with learned potentials"}, "values": {"bulk_modulus_GPa": 138, "shear_modulus_GPa": 80.4, "young_modulus_GPa": 202, "poisson_ratio": 0.26, "elastically_stable": true, "elastic_constants_GPa": {"C11": 254, "C12": 90.2, "C13": 65.7, "C22": 247, "C23": 88.4, "C33": 254, "C44": 75.2, "C55": 84.5, "C66": 73.5}, "density_g_per_cm3": 6.02, "hydrostatic_bulk_modulus_GPa": 138, "bulk_modulus_bounds_GPa": [138, 138], "shear_modulus_bounds_GPa": [80.0, 80.7], "universal_anisotropy_index": 0.05, "bulk_over_shear_modulus": 1.72, "young_moduli_along_x_y_z_GPa": [216, 197, 218], "linear_compressibilities_along_x_y_z_per_TPa": [2.49, 2.24, 2.51], "longitudinal_sound_speed_km_per_s": 6.38, "transverse_sound_speed_km_per_s": 3.65, "mean_sound_speed_km_per_s": 4.06, "debye_temperature_K": 507, "minimum_lattice_thermal_conductivity_W_per_m_K": 1.3}, "ground_state": {"method": "r²SCAN", "program": "dft", "energy_above_hull_meV_per_atom": 0, "magnetic_order": "none"}, "run_times": {"this_property": ["r²SCAN relaxation in a fixed cell for the elastic constants, 7 runs (14 atoms, 120 k-points): from 8 s (2 steps) to 16 s (4 steps) on 16 vCPUs (AMD EPYC), summing to 81 s."]}}